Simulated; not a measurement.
{"formula": "Fr2TlF4", "space_group": "I4/mmm", "property": "orbital make-up of the electronic states", "method": {"name": "r²SCAN, with Löwdin's projections of the states", "program": "our DFT code", "known_error": "In our tests on 61 crystals, our DFT code and VASP agreed within 0.05 eV on a centre and 1 point on a share nine times in ten, but another choice of orbitals often changes a share by 10 to 60% of itself, and typically moves a centre by 0.1 eV, or by 0.3 for an early metal's d and 0.7 for a metal's p."}, "notes": ["Our DFT code projects the states on free atoms' orbitals, made orthogonal by Löwdin's method, and our own script averages over energy, so counts and shares are approximate.", "A shell's centre is the mean energy of the middle 80% of its filled states, over all its element's atoms, and its marks are the means around their 10% and 90% points. Its count includes its share of the bonds, so a formally empty shell has one too.", "What a shell has below the lowest energy that is counted, as in the 2s bands of N, O and F, is left out, so its count can be short.", "Energies are from the Fermi level, and states are counted down to −12 eV, or −17 for Tl 6s. A shell may have gaps between its marks, so its centre is a mean and needn't be a level. Weight in a distant band can pull a mark far out, and the centre too.", "Densities of states are of both spins, and are converged to about 5%, except beside narrow peaks and in dips. Those at the Fermi level are averaged over about 0.1 eV, so beside a steep edge they take in its tail.", "The empty d shell of Fr isn't projected on, though those of Ca, Sr and Ba are. So the other atoms' figures take in part of that weight, and can read up to about a fifth higher than they would beside one of those three.", "The rest of the states lies in shells that aren't named, such as most elements' outer s, or in no orbital, as between the atoms. Most metals' empty p shells aren't projected on, so their neighbours' counts and shares take in part of that weight.", "These states are calculated without spin–orbit coupling, which would split Tl 6p.", "The remaining notes are on the crystal's structure and ground state.", "Nearly all the compounds of Fr from which the hull is built are copies of like elements' compounds, so a missing competing phase is likelier than usual."], "structure": {"cell": {"a": 4.701, "c": 15.354}, "sites": [["Fr", "4e", 0, 0, 0.3521], ["Tl", "2a", 0, 0, 0], ["F", "4c", 0, 0.5, 0], ["F", "4e", 0, 0, 0.156]], "relaxed_in": "r²SCAN", "starting_structure": "a guess, made by putting other elements into another crystal's structure, with its cell estimated from like compounds, by learned potentials and a fit to DFT's volumes"}, "values": {"filled_shells": {"Tl 6s": {"electrons_per_atom": 1.3, "centre_eV": -4.42, "lower_mark_eV": -7.7, "upper_mark_eV": -0.2}, "Tl 6p": {"electrons_per_atom": 0.6, "centre_eV": -5.48, "lower_mark_eV": -7.4, "upper_mark_eV": -3.5}, "F 2p": {"electrons_per_atom": 5.7, "centre_eV": -4.11, "lower_mark_eV": -6.1, "upper_mark_eV": -3.4}}, "states_at_the_fermi_level_per_eV_per_atom": 0.16, "mean_states_per_eV_per_atom_in_ranges_from_the_fermi_level": {"−1.5 to 0 eV": 0.095, "−0.3 to 0 eV": 0.14, "0 to 0.3 eV": 0.21, "0 to 1.5 eV": 0.095}, "shares_at_the_fermi_level_percent": {"Tl 6s": 53, "F 2p": 38, "Tl 6p": 2, "the rest": 6}, "states_at_the_fermi_level_per_eV_per_atom_of_its_element": {"Tl 6s": 0.61, "Tl 6p": 0.028, "F 2p": 0.11}}, "ground_state": {"method": "r²SCAN", "program": "our DFT code", "energy_above_hull_meV_per_atom": 64, "magnetic_order": "none"}, "notes_on_the_results": {"notes": ["Within 1.5 eV of the Fermi level the density of states, per eV and atom and averaged over about 0.1 eV, is highest (0.23) at +0.15 eV. It stays above half of that from −0.42 to +0.47 eV. Within 1.5 eV of the Fermi level it is lowest (0.000) at the upper end of that range."]}, "run_times": {"this_property": ["Our DFT code, r²SCAN single point with density of states (7 atoms, 8×8×8 k-mesh, 15×15×15 k-mesh for the density of states): 29 s on 16 vCPUs (Intel Xeon)."]}}